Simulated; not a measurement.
{"reaction": "SiCl(CH3)3 + AlCl3 → SiCl2(CH3)2 + Al(CH3)Cl2", "what": "Exchange of ligands in the gas: CH3 on Si changes places with Cl on the Al of AlCl3.", "about": "One reaction of two uncharged molecules in the gas. The first is a precursor for atomic layer or chemical vapour deposition, a fragment of one or the product of its earlier exchanges, and the other a co-reactant, etchant, by-product or radical that it may meet. Such reactions run where doses overlap, and are only analogues of those on a surface. The reaction was listed by rule, so the same pair may react faster in another way, and its molecules may never have been made. Each is taken as a monomer, though some, such as BH3 and many of Al's, dimerise. Formulas show which atoms are joined, and no multiple bonds.", "method": {"program": "PySCF 2.15.1, in Gaussian basis sets with density fitting. Elements beyond Kr have scalar-relativistic core potentials, and lighter ones no relativity.", "search": "The learned potential OrbMol-v2 searched each molecule's shapes, conformers and spins. It sought the path from random guesses with the bonds half made, and by drawing the free molecules together, and followed each saddle down on both sides. Isomers of one complex are taken to interconvert freely.", "structures": "The lowest few forms of each molecule and the lowest path's saddles were relaxed in ωB97X-D3(BJ), in def2-TZVP with def2-SVP on C and H. So were that path's intermediates, and the reactants' complex and the deepest one where the potential binds them by over 34 kJ/mol, in one whole spin. That functional also gave the harmonic vibrations (by finite differences), the dipoles, the Mayer bond orders and the Hirshfeld charges, whose free atoms are spherical, spin-restricted Hartree–Fock ones.", "energies": "Single points on those structures in def2-TZVPD, with no counterpoise correction. ωB97M-V is the main method, and each molecule has the spin that is lowest in it. Open shells are unrestricted, and so is a singlet saddle, pair's complex or molecule with a partly filled d shell, where ωB97X-D3(BJ) finds that lower. Those states were tested for stability only in that functional, from which the others start. The d⁰ molecules of Cr, Ru and Os were tested too, unless a doubt says otherwise, but are taken as open shells only where all four functionals prefer that by 8 kJ/mol or more, since exact exchange favours it. Other singlet molecules are restricted and untested. r²SCAN has no exact exchange, and usually puts barriers too low. Spin–orbit coupling is left out, but for the levels of free O, OH and halogen atoms, which are from separate first-order PBE0 runs in our DFT code.", "CCSD(T)": "On restricted Hartree–Fock orbitals with a frozen core, in def2-TZVPP, plus MP2's change on going to def2-QZVPP. It isn't extrapolated to a complete basis. Transition metals' outer s and p shells, and the d shells of Ga to Br and In to I, are correlated in these valence bases with no counterpoise correction, which overbinds their saddles and complexes (by up to 26 kJ/mol, or 39%, in a few tests in MP2).", "thermal_terms": "Ideal gases at 1 bar, of rigid rotors with unscaled harmonic vibrations, each in one conformer. The entropy of modes under about 100 cm⁻¹ is damped by Grimme's formula. All the methods share these terms.", "rates": "Transition-state theory from the free reactants over each saddle, with Eckart's tunnelling. That is in series with their meeting, as hard spheres 5 Å across, and with the products' parting, by detailed balance with such a meeting (or for a single product, with its falling apart at kT/h). They're forward rates, in the limit of high pressure, with any complex in a steady state. An error of 10 kJ/mol changes one eightfold at 300 °C. The shared entropies' error can be tenfold too, and isn't in the spread."}, "known_errors": ["Against measurements on small molecules, ωB97M-V missed three of our five marks. Its reaction enthalpies are off by 7 kJ/mol on average (8%) in 27 cases with no transition metal, which passed, and by 20 (24%) in 14 with one, which missed. Its 16 rates of abstraction are off threefold on average, which passed. Its 12 other rates are off twentyfold, and their changes between like cases by 106%, which missed. The worst are its only two of transition metals: Ti(NMe2)4 with NH3 is ten million times too slow, for no known reason, and Fe(CO)4 with H2, which changes spin, 20,000 times too fast. Its 20 activation energies are off by 7 kJ/mol (42%), which missed. In that order CCSD(T), which lacks that Ti case, is off by 6%, 16%, elevenfold, eightfold and 21%. Four more cases have no calculated rate. Nearly all the rates are of silanes and germanes, and none is of Mo, W, Ru, Rh or Ir, nor of an exchange between centres, a silylation, an addition to an oxo or a transfer of O.", "In 47 random cases with a rate, most of them small, a separate search from other random starts gave one over ten times higher in 1 (2%), by 300,000 times, and over ten times lower in 2.", "DFT refines only the potential's lowest saddle for a stage, unless that fails. "], "molecules": {"SiCl(CH3)3": {"spin": "singlet", "reacting_bonds": ["Si–C 1.86 Å, order 1.15"], "charges_e": ["Si +0.39"], "dipole_D": 2.32, "symmetry_number": 3}, "AlCl3": {"spin": "singlet", "reacting_bonds": ["Al–Cl 2.07 Å, order 1.27"], "charges_e": ["Al +0.54"], "dipole_D": 0.0, "symmetry_number": 6}, "SiCl2(CH3)2": {"spin": "singlet", "reacting_bonds": ["Si–Cl 2.06 Å, order 1.15"], "charges_e": ["Si +0.38"], "dipole_D": 2.48, "symmetry_number": 2}, "Al(CH3)Cl2": {"spin": "singlet", "reacting_bonds": ["Al–C 1.93 Å, order 1.13"], "charges_e": ["Al +0.56"], "dipole_D": 2.13, "symmetry_number": 2}}, "reaction_enthalpy_at_298_K_kJ_mol": {"ωB97M-V": 37.5, "PW6B95-D3(BJ)": 37.4, "PBE0-D3(BJ)": 37.4, "r²SCAN-D4": 39.6, "CCSD(T)": 42.7, "range": "5.3 kJ/mol, 14% of their mean size", "signs": "agree"}, "of_which_zero_point_kJ_mol": -2.4, "reaction_entropy_at_298_K_J_mol_K": 20.6, "ωB97M-V_reaction_free_energy_at_1_bar_kJ_mol": {"100 °C": 30.1, "200 °C": 28.4, "300 °C": 26.8, "400 °C": 25.2}, "paths": [{"whole_spin": "singlet", "tries": 128, "path": "The lowest found. A lower one may exist.", "stages": [{"saddle_between": "the reactants' complex and the products' complex, by descents on the potential, whose saddle is like this one", "imaginary_mode_cm-1": "228i", "enthalpy_over_the_free_reactants_at_298_K_kJ_mol": {"ωB97M-V": 124.6, "PW6B95-D3(BJ)": 116.1, "PBE0-D3(BJ)": 118.4, "r²SCAN-D4": 123.1, "CCSD(T)": 142.0, "range": "25.9 kJ/mol, 21% of their mean size", "signs": "agree"}, "of_which_zero_point_kJ_mol": 3.1, "entropy_at_298_K_J_mol_K": -174.2, "parting": ["Si–C 2.58 Å, order 0.34", "Al–Cl 2.23 Å, order 0.72"], "forming": ["Si–Cl 2.42 Å, order 0.55", "Al–C 1.99 Å, order 0.83"], "charge_on_the_first_reactants_atoms_e": 0.14, "structure_Å": "C 0.00 0.00 0.00; H 1.07 0.23 0.03; H -0.56 0.94 -0.02; H -0.24 -0.56 -0.91; Si -0.50 -1.03 1.46; C 0.59 -2.48 1.85; H 0.81 -2.57 2.92; H 0.12 -3.41 1.49; H 1.54 -2.34 1.31; C -1.74 -1.17 3.72; H -1.37 -1.23 4.76; H -2.84 -1.18 3.71; H -1.44 -2.13 3.29; Cl -2.37 -1.66 0.83; Al -1.32 0.77 3.61; Cl -2.36 1.83 2.11; Cl -1.32 1.65 5.52; Cl 0.76 0.51 2.84"}], "lowest_complexes_found": [{"what": "the reactants' complex", "enthalpy_over_the_free_reactants_at_298_K_kJ_mol": {"ωB97M-V": -69.8, "PW6B95-D3(BJ)": -71.8, "PBE0-D3(BJ)": -72.7, "r²SCAN-D4": -68.5, "range": "4.2 kJ/mol, 6% of their mean size", "signs": "agree"}, "entropy_at_298_K_J_mol_K": -151.6, "parting": ["Si–C 1.85 Å, order 1.19", "Al–Cl 2.11 Å, order 1.12"], "forming": ["Si–Cl 3.84 Å, order 0.02", "Al–C 3.75 Å, order 0.00"], "other_bonds_between_the_two": ["Cl–Al 2.36 Å, order 0.55"], "charge_on_the_first_reactants_atoms_e": 0.31}]}], "rates": {"°C": [100, 200, 300, 400], "log10_rate_constant_cm3_per_molecule_and_s": {"ωB97M-V": [-33.1, -29.3, -26.8, -25.0], "PW6B95-D3(BJ)": [-31.9, -28.3, -26.0, -24.4], "PBE0-D3(BJ)": [-32.2, -28.6, -26.2, -24.6], "r²SCAN-D4": [-32.8, -29.1, -26.7, -24.9], "CCSD(T)": [-35.5, -31.2, -28.4, -26.4], "range": [3.6, 2.9, 2.4, 2.0]}, "ωB97M-V_log10_chance_per_collision": [-23.5, -19.8, -17.4, -15.6], "ωB97M-V_limited_at_300_°C_by": "a saddle", "ωB97M-V_tunnelling_factor_at_the_highest_saddle": [1.0, 1.0, 1.0, 1.0]}, "run_times": ["search over shapes, conformers and spins, with the learned potential OrbMol-v2, 4 runs (4 to 14 atoms): 13 to 29 s each on 4 vCPUs (AMD EPYC).", "ωB97X-D3(BJ) relaxations and vibrations, and single points in four functionals, in PySCF, 2 runs (11 to 14 atoms): 169 to 279 s each on 8 vCPUs (Intel Xeon).", "ωB97X-D3(BJ) relaxations and vibrations, and single points in four functionals, in PySCF, 2 runs (4 to 7 atoms): 68 to 96 s each on 4 vCPUs (AMD EPYC).", "search for a reaction's path, with the learned potential OrbMol-v2, 2 runs (18 atoms): 448 to 552 s each on 16 vCPUs (AMD EPYC).", "ωB97X-D3(BJ) saddle search and vibrations, and single points in four functionals, in PySCF (18 atoms): 811 s on 16 vCPUs (AMD EPYC).", "ωB97X-D3(BJ) relaxation of a complex, its vibrations, and single points in four functionals, in PySCF (18 atoms): 880 s on 16 vCPUs (AMD EPYC).", "CCSD(T) in a triple-zeta basis, and MP2 in that and a quadruple-zeta one, in PySCF (18 atoms): 4,264 s on 32 vCPUs (AMD EPYC).", "CCSD(T) in a triple-zeta basis, and MP2 in that and a quadruple-zeta one, in PySCF (14 atoms): 504 s on 16 vCPUs (AMD EPYC).", "CCSD(T) in a triple-zeta basis, and MP2 in that and a quadruple-zeta one, in PySCF (4 atoms): 81 s on 4 vCPUs (AMD EPYC).", "CCSD(T) in a triple-zeta basis, and MP2 in that and a quadruple-zeta one, in PySCF, 2 runs (7 to 11 atoms): 114 to 628 s each on 8 vCPUs (AMD EPYC)."]}